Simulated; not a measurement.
{"series": "Ordered monolayers: R–COOH → RCOO* + ½ H₂; bare NiAl(110); 3.46 molecules per nm²", "what_changes": "the tail", "about": "These values are gathered from the members' own records, and the series may have further members that aren't given here. A pair of members is compared in the methods that have both. The methods disagree on it if two put it in opposite orders, each by more than any stated margin, and it's otherwise too close to tell if one is within that margin. Signs are counted likewise. A percentage is null where the mean size is within the margin. Agreement between methods doesn't show that they're right.", "quantities": [{"quantity": "the energy of the equation, per molecule, in eV", "methods_and_checks": ["Plane-wave PAW DFT in VASP 6.6.1, at 0 K with no vibrations. rev-vdW-DF2 relaxed the structures, and r²SCAN+rVV10, optB88-vdW and BEEF-vdW are single points on those. These calculations missed our marks against measured monolayers, as their changes of work function are off by 69 to 87%, mostly too negative, and their energies are unchecked. A second, harder search of 55 random layers found a packing over 0.1 eV lower for 3 of them, by up to 0.3 eV (16%). It moved their changes of work function, which depend strongly on the packing, by about 0.14 eV (12%) on average, and by up to 1.6 eV."], "members": [{"member": "R = ethyl", "rev-vdW-DF2": -1.62, "r²SCAN+rVV10": -1.62, "optB88-vdW": -1.82, "BEEF-vdW": -1.45}, {"member": "R = butyl", "rev-vdW-DF2": -1.75, "r²SCAN+rVV10": -1.74, "optB88-vdW": -2.02, "BEEF-vdW": -1.52}, {"member": "R = 1H,1H,2H,2H-perfluorohexyl", "rev-vdW-DF2": -1.81, "r²SCAN+rVV10": -1.91, "optB88-vdW": -2.22, "BEEF-vdW": -1.73}, {"member": "R = pentafluorophenyl", "rev-vdW-DF2": -1.92, "r²SCAN+rVV10": -1.98, "optB88-vdW": -2.23, "BEEF-vdW": -1.78}, {"member": "R = phenyl", "rev-vdW-DF2": -1.81, "r²SCAN+rVV10": -1.84, "optB88-vdW": -2.06, "BEEF-vdW": -1.63}, {"member": "R = benzyl", "rev-vdW-DF2": -1.95, "r²SCAN+rVV10": -1.97, "optB88-vdW": -2.25, "BEEF-vdW": -1.67}, {"member": "R = octyl", "rev-vdW-DF2": -2.08, "r²SCAN+rVV10": -2.08, "optB88-vdW": -2.48, "BEEF-vdW": -1.89}, {"member": "R = 1H,1H,2H,2H-perfluorodecyl", "rev-vdW-DF2": -2.16, "r²SCAN+rVV10": -2.33, "optB88-vdW": -2.8, "BEEF-vdW": -2.21}, {"member": "R = 11-aminoundecyl", "rev-vdW-DF2": -2.39, "r²SCAN+rVV10": -2.37, "optB88-vdW": -2.91, "BEEF-vdW": -2.19}, {"member": "R = 11-hydroxyundecyl", "rev-vdW-DF2": -2.44, "r²SCAN+rVV10": -2.44, "optB88-vdW": -2.96, "BEEF-vdW": -2.19}, {"member": "R = undec-10-enyl", "rev-vdW-DF2": -2.28, "r²SCAN+rVV10": -2.28, "optB88-vdW": -2.76, "BEEF-vdW": -2.05}, {"member": "R = undecyl", "rev-vdW-DF2": -2.29, "r²SCAN+rVV10": -2.29, "optB88-vdW": -2.78, "BEEF-vdW": -2.02}, {"member": "R = 12,12,12-trifluorododecyl", "rev-vdW-DF2": -2.46, "r²SCAN+rVV10": -2.48, "optB88-vdW": -3.02, "BEEF-vdW": -2.24}, {"member": "R = biphenyl-4-yl", "rev-vdW-DF2": -2.09, "r²SCAN+rVV10": -2.11, "optB88-vdW": -2.47, "BEEF-vdW": -1.88}, {"member": "R = dodecyl", "rev-vdW-DF2": -2.43, "r²SCAN+rVV10": -2.41, "optB88-vdW": -2.96, "BEEF-vdW": -2.18}, {"member": "R = octadecyl", "rev-vdW-DF2": -2.94, "r²SCAN+rVV10": -2.93, "optB88-vdW": -3.69, "BEEF-vdW": -2.62}], "agreement": {"margin": 0.1, "all methods": {"on_each_member's_sign": {"agree": 16, "disagree": 0}, "on_each_pair's_order": {"agree": 92, "disagree": 2, "too_close_to_tell": 26}}, "r²SCAN+rVV10 against rev-vdW-DF2": {"on_each_member's_sign": {"agree": 16, "disagree": 0}, "on_each_pair's_order": {"agree": 97, "disagree": 0, "too_close_to_tell": 23}, "mean_difference": -0.0225, "mean_absolute_difference_as_percent_of_the_mean_size": 1.4, "mean_absolute_difference_in_changes_between_members_as_percent_of_their_mean_size": 12.4}, "optB88-vdW against rev-vdW-DF2": {"on_each_member's_sign": {"agree": 16, "disagree": 0}, "on_each_pair's_order": {"agree": 101, "disagree": 0, "too_close_to_tell": 19}, "mean_difference": -0.438, "mean_absolute_difference_as_percent_of_the_mean_size": 20.4, "mean_absolute_difference_in_changes_between_members_as_percent_of_their_mean_size": 44.7}, "BEEF-vdW against rev-vdW-DF2": {"on_each_member's_sign": {"agree": 16, "disagree": 0}, "on_each_pair's_order": {"agree": 94, "disagree": 2, "too_close_to_tell": 24}, "mean_difference": 0.198, "mean_absolute_difference_as_percent_of_the_mean_size": 9.5, "mean_absolute_difference_in_changes_between_members_as_percent_of_their_mean_size": 23.5}}}, {"quantity": "the change of work function, in eV", "methods_and_checks": ["Plane-wave PAW DFT in VASP 6.6.1, at 0 K with no vibrations. rev-vdW-DF2 relaxed the structures, and r²SCAN+rVV10, optB88-vdW and BEEF-vdW are single points on those. These calculations missed our marks against measured monolayers, as their changes of work function are off by 69 to 87%, mostly too negative, and their energies are unchecked. A second, harder search of 55 random layers found a packing over 0.1 eV lower for 3 of them, by up to 0.3 eV (16%). It moved their changes of work function, which depend strongly on the packing, by about 0.14 eV (12%) on average, and by up to 1.6 eV."], "members": [{"member": "R = ethyl", "rev-vdW-DF2": -1.71, "r²SCAN+rVV10": -1.85, "optB88-vdW": -1.69, "BEEF-vdW": -1.63}, {"member": "R = butyl", "rev-vdW-DF2": -1.54, "r²SCAN+rVV10": -1.67, "optB88-vdW": -1.53, "BEEF-vdW": -1.47}, {"member": "R = 1H,1H,2H,2H-perfluorohexyl", "rev-vdW-DF2": -0.18, "r²SCAN+rVV10": -0.31, "optB88-vdW": -0.15, "BEEF-vdW": -0.08}, {"member": "R = pentafluorophenyl", "rev-vdW-DF2": -0.3, "r²SCAN+rVV10": -0.5, "optB88-vdW": -0.24, "BEEF-vdW": -0.19}, {"member": "R = phenyl", "rev-vdW-DF2": -1.9, "r²SCAN+rVV10": -2.08, "optB88-vdW": -1.85, "BEEF-vdW": -1.82}, {"member": "R = benzyl", "rev-vdW-DF2": -1.42, "r²SCAN+rVV10": -1.54, "optB88-vdW": -1.41, "BEEF-vdW": -1.35}, {"member": "R = octyl", "rev-vdW-DF2": -1.59, "r²SCAN+rVV10": -1.73, "optB88-vdW": -1.58, "BEEF-vdW": -1.52}, {"member": "R = 1H,1H,2H,2H-perfluorodecyl", "rev-vdW-DF2": 0.09, "r²SCAN+rVV10": -0.03, "optB88-vdW": 0.11, "BEEF-vdW": 0.18}, {"member": "R = 11-aminoundecyl", "rev-vdW-DF2": -2.29, "r²SCAN+rVV10": -2.44, "optB88-vdW": -2.27, "BEEF-vdW": -2.19}, {"member": "R = 11-hydroxyundecyl", "rev-vdW-DF2": -1.77, "r²SCAN+rVV10": -1.91, "optB88-vdW": -1.73, "BEEF-vdW": -1.69}, {"member": "R = undec-10-enyl", "rev-vdW-DF2": -1.37, "r²SCAN+rVV10": -1.5, "optB88-vdW": -1.35, "BEEF-vdW": -1.3}, {"member": "R = undecyl", "rev-vdW-DF2": -1.57, "r²SCAN+rVV10": -1.73, "optB88-vdW": -1.57, "BEEF-vdW": -1.5}, {"member": "R = 12,12,12-trifluorododecyl", "rev-vdW-DF2": -0.95, "r²SCAN+rVV10": -1.08, "optB88-vdW": -0.93, "BEEF-vdW": -0.88}, {"member": "R = biphenyl-4-yl", "rev-vdW-DF2": -1.76, "r²SCAN+rVV10": -1.94, "optB88-vdW": -1.74, "BEEF-vdW": -1.69}, {"member": "R = dodecyl", "rev-vdW-DF2": -1.58, "r²SCAN+rVV10": -1.71, "optB88-vdW": -1.54, "BEEF-vdW": -1.5}, {"member": "R = octadecyl", "rev-vdW-DF2": -1.58, "r²SCAN+rVV10": -1.71, "optB88-vdW": -1.55, "BEEF-vdW": -1.51}], "agreement": {"margin": 0.3, "all methods": {"on_each_member's_sign": {"agree": 13, "disagree": 0, "too_close_to_tell": 3}, "on_each_pair's_order": {"agree": 72, "disagree": 0, "too_close_to_tell": 48}}, "r²SCAN+rVV10 against rev-vdW-DF2": {"on_each_member's_sign": {"agree": 13, "disagree": 0, "too_close_to_tell": 3}, "on_each_pair's_order": {"agree": 75, "disagree": 0, "too_close_to_tell": 45}, "mean_difference": -0.144, "mean_absolute_difference_as_percent_of_the_mean_size": 10.7, "mean_absolute_difference_in_changes_between_members_as_percent_of_their_mean_size": 3.6}, "optB88-vdW against rev-vdW-DF2": {"on_each_member's_sign": {"agree": 13, "disagree": 0, "too_close_to_tell": 3}, "on_each_pair's_order": {"agree": 72, "disagree": 0, "too_close_to_tell": 48}, "mean_difference": 0.025, "mean_absolute_difference_as_percent_of_the_mean_size": 1.9, "mean_absolute_difference_in_changes_between_members_as_percent_of_their_mean_size": 2.5}, "BEEF-vdW against rev-vdW-DF2": {"on_each_member's_sign": {"agree": 13, "disagree": 0, "too_close_to_tell": 3}, "on_each_pair's_order": {"agree": 74, "disagree": 0, "too_close_to_tell": 46}, "mean_difference": 0.08, "mean_absolute_difference_as_percent_of_the_mean_size": 5.9, "mean_absolute_difference_in_changes_between_members_as_percent_of_their_mean_size": 2.0}}}]}